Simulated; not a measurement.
{"material": "R-3m As(0001) on P6₃/mmc WS₂(0001)", "family": "metals on semiconductors and insulators", "design": {"substrate": "WS2", "film": "As", "fit": 1}, "method": "One abrupt interface between two stoichiometric slabs in vacuum, at 0 K, with the film strained to the substrate. Indices are on the axes of each space group's standard setting. Each crystal was relaxed beforehand in r²SCAN+rVV10 in VASP. The learned potential PET-MAD ranked its faces and endings, and with D3 chose the arrangement, and but for magnetic metals and some other magnets set the film's thinning and inner displacements and each slab's far face, which DFT holds as they are. r²SCAN+rVV10 in our DFT code (PAW, 480 eV, dipole correction) relaxed up to 6 Å on each side of the interface, and the same atoms of each slab alone, for up to three pairs of endings. The values are those of the pair with the highest work of separation less the cost of its two cuts, which is the potential's less what the bare slabs gain in DFT. Band edges are those of the unstrained bulk crystals in HSE06, plus any spin–orbit shift from r²SCAN in VASP, lined up by the atoms' potentials in each slab's middle, and followed to the interface along any field there.", "check_against_measurements": {"summary": "The barriers were compared with published measurements on 249 pairs, whatever face was measured and with a pair's two barriers related by its measured gap, and were 0.45 eV off for electrons and 0.53 for holes (root mean square), with the largest misses on wide gaps. Their differences between two substrates under one metal beat predicting none, though for electrons only narrowly without the gaps of over 5 eV, but those between two metals on one substrate didn't: they were 0.44 eV off against 0.38, though 70% of those measured at 0.2 eV or more had the right sign. The works were compared with those of 62 pairs, mostly from liquid drops on ceramics or glass and then raised by 28% (the median by which the solid metals' calculated surface energies exceed their liquids' measured surface tensions), and were 0.76 J/m² too high on average, most of all on nitrides, SiC and diamond, and their differences were worse than predicting none (1.04 against 0.54 J/m²). The dipole is unchecked. Where two metals' barriers were calculated to differ by 0.65 eV or more, the measured difference was typically a third of that, so a ranking of metals is the calculation's, and may not hold in real contacts. The 25 electron barriers that were calculated at 0.6 eV or less, with 1.5 eV or more for holes, were 0.5 eV too low on average. About a fifth of the library was added after this comparison: most of its magnets, ordered alloys and semimetals, every crystal of over 24 atoms, and those with Pr, Nd or a noble gas. Eleven electron barriers with those metals, seven of them Cr's, were then 0.77 eV off, or 0.43 without Cr on BN, which was 2.2 eV too low. Three more were stopped unfinished.", "properties": {"electron barrier": {"bar": "missed, with an error in a change of substrate of 0.63 eV, against a bar of 0.40 and 1.31 for predicting no change", "least_change_taken_as_resolved": "0.65 eV"}, "hole barrier": {"bar": "missed, with an error in a change of substrate of 0.80 eV, against a bar of 0.40 and 1.71 for predicting no change", "least_change_taken_as_resolved": "0.8 eV"}}, "failed": {"a barrier's change between two metals on one substrate": "an error of 0.44 eV, against a bar of 0.40 and 0.38 for predicting no change", "work of separation": "an error in a change of 1.04 J/m², against a bar of 0.45 and 0.54 for predicting no change"}}, "known_limit": "Against measurements of liquid metals on crystals with a gap, this method's works of separation did worse than predicting no change. They are those of ideal, clean faces, and can be many times the measured ones, above all on diamond, SiC and nitrides.", "warnings": ["Nothing tests how far the two crystals would react in time, or whether this interface could be grown. Other faces, endings or oxygen contents can give very different values."], "caution": "Some of these results are doubtful; see the notes after them.", "substrate": {"formula": "WS2", "space_group": "P6_3/mmc", "lattice_lengths_A": [3.167, 3.167, 12.419], "face": "(0001)", "cells_in_the_ending": 1, "outer_planes_before_relaxing": "S, W at 1.6 Å", "on_the_relaxed_bare_face": "each element's outermost atom lies at a depth of 0.0 Å for S and 1.6 Å for W", "hse06_gap_eV": 1.5, "r2scan_rvv10_gap_without_spin_orbit_coupling_eV": 1.11, "spin_orbit_coupling_included": true, "bare_ionisation_energy_eV": 5.46, "bare_electron_affinity_eV": 3.95}, "film": {"formula": "As", "space_group": "R-3m", "lattice_lengths_A": [3.765, 3.765, 10.711], "face": "(0001)", "cells_in_the_ending": 1, "outer_planes_before_relaxing": "As, As at 1.3 Å", "note": "The lattice lengths are the unstrained crystal's, and the bare levels the strained film's.", "bare_work_function_eV": 4.29}, "fit": "3 cells of As(0001) on 4 of WS₂(0001), with [1-100] along [11-20], in 34.8 Å² and 72 atoms; the film is strained by −2.9% and −2.9% in the plane and +6.2% along its normal", "values": {"electron_barrier_eV": 0.4, "hole_barrier_eV": 1.11, "work_of_separation_J_per_m2": 0.3, "shortest_distance_across_A": 3.54, "interface_dipole_eV": -0.06}, "standard_errors": {}, "definitions": {"electron_barrier_eV": "The substrate's conduction edge less the Fermi level.", "hole_barrier_eV": "The Fermi level less the substrate's valence edge.", "work_of_separation_J_per_m2": "The energy to part the interface into two relaxed slabs, with the film still strained.", "shortest_distance_across_A": "The shortest distance between an atom of the substrate and one of the film.", "interface_dipole_eV": "How far joining raises the film's levels against the substrate's, from where a common vacuum level puts them."}, "search": ["the learned potential PET-MAD, with D3's dispersion, relaxed 32 placings, and has a work of separation of 0.37 J/m² for this one", "WS₂ ends, before relaxing and in one cell of its face, in S, W at 1.6 Å", "As ends, before relaxing and in one cell of its face, in As, As at 1.3 Å"], "other_endings": [], "bonding": "shortest distance across 3.54 Å (As–S, the film's atom first); contacts within 1.17 times their covalent radii and 0.7 Å of both atoms' shortest: none", "structure": {"cell_A": [[6.335, 0.0, 0.0], [-3.167, 5.486, 0.0], [0.0, 0.0, 51.84]], "symbols": "S W S S W S S W S S W S S W S S W S S W S S W S S W S S W S S W S S W S S W S S W S S W S S W S As As As As As As As As As As As As As As As As As As As As As As As As", "substrate_atoms": 48, "positions_from_the_learned_potential_A": [[1.58, 0.91, 6.58], [-0.0, 1.83, 8.14], [1.58, 0.91, 9.71], [-0.0, 1.83, 12.76], [1.58, 0.91, 14.32], [-0.0, 1.83, 15.88], [1.58, 0.91, 18.97], [-0.0, 1.83, 20.53], [1.58, 0.91, 22.09], [-0.0, 1.83, 25.14], [1.58, 0.92, 26.7], [-0.02, 1.82, 28.26], [0.0, 3.66, 6.58], [-1.58, 4.57, 8.14], [0.0, 3.66, 9.71], [-1.58, 4.57, 12.76], [-0.0, 3.66, 14.32], [-1.58, 4.57, 15.88], [-0.0, 3.66, 18.97], [-1.58, 4.57, 20.53], [-0.0, 3.66, 22.09], [-1.58, 4.57, 25.14], [-0.0, 3.65, 26.7], [-1.58, 4.58, 28.26], [4.75, 0.91, 6.58], [3.17, 1.83, 8.14], [4.75, 0.91, 9.71], [3.17, 1.83, 12.76], [4.75, 0.91, 14.32], [3.17, 1.83, 15.88], [4.75, 0.91, 18.97], [3.17, 1.83, 20.53], [4.75, 0.91, 22.09], [3.17, 1.83, 25.14], [4.75, 0.91, 26.7], [3.17, 1.83, 28.27], [3.17, 3.66, 6.58], [1.58, 4.57, 8.14], [3.17, 3.66, 9.71], [1.58, 4.57, 12.76], [3.17, 3.66, 14.32], [1.58, 4.57, 15.88], [3.17, 3.66, 18.97], [1.58, 4.57, 20.53], [3.17, 3.66, 22.09], [1.58, 4.57, 25.14], [3.17, 3.65, 26.7], [1.59, 4.56, 28.26], [3.17, 5.46, 45.26], [4.22, 3.63, 43.92], [5.27, 1.8, 40.89], [3.16, 5.45, 39.57], [4.22, 3.62, 37.09], [5.27, 1.8, 35.76], [3.17, 5.45, 32.8], [4.2, 3.59, 31.49], [3.17, 1.8, 45.26], [1.06, 5.46, 43.92], [2.11, 3.62, 40.89], [3.16, 1.79, 39.57], [1.05, 5.45, 37.09], [2.11, 3.62, 35.76], [3.16, 1.8, 32.88], [4.2, 0.0, 31.5], [-0.0, 3.63, 45.26], [1.06, 1.8, 43.92], [-1.06, 5.45, 40.89], [-0.01, 3.62, 39.57], [1.05, 1.79, 37.09], [-1.06, 5.45, 35.76], [-0.0, 3.62, 32.8], [1.09, 1.8, 31.49]], "relaxed_positions_A": [[1.58, 0.91, 6.58], [-0.0, 1.83, 8.14], [1.58, 0.91, 9.71], [0.0, 1.83, 12.76], [1.58, 0.91, 14.32], [0.0, 1.83, 15.88], [1.58, 0.91, 18.97], [0.0, 1.83, 20.53], [1.58, 0.91, 22.09], [-0.0, 1.83, 25.15], [1.58, 0.92, 26.71], [-0.01, 1.83, 28.27], [0.0, 3.66, 6.58], [-1.58, 4.57, 8.14], [0.0, 3.66, 9.71], [-1.58, 4.57, 12.76], [0.0, 3.66, 14.32], [-1.58, 4.57, 15.88], [0.0, 3.66, 18.97], [-1.58, 4.57, 20.53], [0.0, 3.66, 22.09], [-1.58, 4.57, 25.15], [-0.0, 3.66, 26.71], [-1.58, 4.58, 28.27], [4.75, 0.91, 6.58], [3.17, 1.83, 8.14], [4.75, 0.91, 9.71], [3.17, 1.83, 12.76], [4.75, 0.91, 14.32], [3.17, 1.83, 15.88], [4.75, 0.91, 18.97], [3.17, 1.83, 20.53], [4.75, 0.91, 22.09], [3.17, 1.83, 25.15], [4.75, 0.91, 26.71], [3.17, 1.83, 28.28], [3.17, 3.66, 6.58], [1.58, 4.57, 8.14], [3.17, 3.66, 9.71], [1.58, 4.57, 12.76], [3.17, 3.66, 14.32], [1.58, 4.57, 15.88], [3.17, 3.66, 18.97], [1.58, 4.57, 20.53], [3.17, 3.66, 22.09], [1.59, 4.57, 25.15], [3.17, 3.65, 26.71], [1.59, 4.56, 28.27], [3.17, 5.46, 45.2], [4.22, 3.63, 43.86], [5.27, 1.79, 40.83], [3.16, 5.45, 39.5], [4.22, 3.62, 37.03], [5.28, 1.79, 35.71], [3.16, 5.45, 32.97], [4.2, 3.6, 31.65], [3.17, 1.8, 45.2], [1.06, 5.46, 43.86], [2.1, 3.62, 40.83], [3.16, 1.79, 39.5], [1.05, 5.45, 37.03], [2.11, 3.62, 35.71], [3.17, 1.8, 33.03], [4.21, -0.0, 31.65], [-0.0, 3.63, 45.2], [1.06, 1.8, 43.86], [-1.06, 5.45, 40.83], [-0.01, 3.62, 39.5], [1.05, 1.79, 37.03], [-1.06, 5.45, 35.71], [-0.0, 3.62, 32.96], [1.09, 1.79, 31.65]], "largest_force_eV_per_A": 0.023}, "notes_on_the_results": {"warnings": ["As has few states at its Fermi level, which its faces, strain or doping can therefore move, and it's calculated without spin–orbit coupling."]}, "run_times": ["structure search with the learned potential PET-MAD and D3 (72 atoms): 88 s on 16 vCPUs (Intel Xeon).", "r²SCAN+rVV10 potentials and edges of a bulk crystal in our DFT code (6 atoms): 7 s on 16 vCPUs (AMD EPYC).", "HSE06 band edges of a bulk crystal in our DFT code (6 atoms): 10 s on 16 vCPUs (AMD EPYC).", "r²SCAN+rVV10 relaxation of a slab in our DFT code, 3 runs (24 to 72 atoms): 45 to 290 s each on 16 vCPUs (Intel Xeon).", "r²SCAN+rVV10 single point of a slab in our DFT code (72 atoms): 183 s on 60 vCPUs (AMD EPYC).", "r²SCAN+rVV10 single point of a slab in our DFT code, 2 runs (24 to 48 atoms): 181 to 245 s each on 16 vCPUs (Intel Xeon)."]}